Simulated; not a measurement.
{"material": "Im-3m Na(111) on P6₃/mmc MoSe₂(0001)", "family": "metals on semiconductors and insulators", "design": {"substrate": "MoSe2", "film": "Na", "fit": 1}, "method": "One abrupt interface between two stoichiometric slabs in vacuum, at 0 K, with the film strained to the substrate. Indices are on the axes of each space group's standard setting. Each crystal was relaxed beforehand in r²SCAN+rVV10 in VASP. The learned potential PET-MAD ranked its faces and endings, and with D3 chose the arrangement, and but for magnetic metals and some other magnets set the film's thinning and inner displacements and each slab's far face, which DFT holds as they are. r²SCAN+rVV10 in our DFT code (PAW, 480 eV, dipole correction) relaxed up to 6 Å on each side of the interface, and the same atoms of each slab alone, for up to three pairs of endings. The values are those of the pair with the highest work of separation less the cost of its two cuts, which is the potential's less what the bare slabs gain in DFT. Band edges are those of the unstrained bulk crystals in HSE06, plus any spin–orbit shift from r²SCAN in VASP, lined up by the atoms' potentials in each slab's middle, and followed to the interface along any field there.", "check_against_measurements": {"summary": "The barriers were compared with published measurements on 249 pairs, whatever face was measured and with a pair's two barriers related by its measured gap, and were 0.45 eV off for electrons and 0.53 for holes (root mean square), with the largest misses on wide gaps. Their differences between two substrates under one metal beat predicting none, though for electrons only narrowly without the gaps of over 5 eV, but those between two metals on one substrate didn't: they were 0.44 eV off against 0.38, though 70% of those measured at 0.2 eV or more had the right sign. The works were compared with those of 62 pairs, mostly from liquid drops on ceramics or glass and then raised by 28% (the median by which the solid metals' calculated surface energies exceed their liquids' measured surface tensions), and were 0.76 J/m² too high on average, most of all on nitrides, SiC and diamond, and their differences were worse than predicting none (1.04 against 0.54 J/m²). The dipole is unchecked. Where two metals' barriers were calculated to differ by 0.65 eV or more, the measured difference was typically a third of that, so a ranking of metals is the calculation's, and may not hold in real contacts. The 25 electron barriers that were calculated at 0.6 eV or less, with 1.5 eV or more for holes, were 0.5 eV too low on average. About a fifth of the library was added after this comparison: most of its magnets, ordered alloys and semimetals, every crystal of over 24 atoms, and those with Pr, Nd or a noble gas. Eleven electron barriers with those metals, seven of them Cr's, were then 0.77 eV off, or 0.43 without Cr on BN, which was 2.2 eV too low. Three more were stopped unfinished.", "properties": {"electron barrier": {"bar": "missed, with an error in a change of substrate of 0.63 eV, against a bar of 0.40 and 1.31 for predicting no change", "least_change_taken_as_resolved": "0.65 eV"}, "hole barrier": {"bar": "missed, with an error in a change of substrate of 0.80 eV, against a bar of 0.40 and 1.71 for predicting no change", "least_change_taken_as_resolved": "0.8 eV"}}, "failed": {"a barrier's change between two metals on one substrate": "an error of 0.44 eV, against a bar of 0.40 and 0.38 for predicting no change", "work of separation": "an error in a change of 1.04 J/m², against a bar of 0.45 and 0.54 for predicting no change"}}, "known_limit": "Against measurements of liquid metals on crystals with a gap, this method's works of separation did worse than predicting no change. They are those of ideal, clean faces, and can be many times the measured ones, above all on diamond, SiC and nitrides.", "warnings": ["Nothing tests how far the two crystals would react in time, or whether this interface could be grown. Other faces, endings or oxygen contents can give very different values."], "substrate": {"formula": "MoSe2", "space_group": "P6_3/mmc", "lattice_lengths_A": [3.31, 3.31, 13.126], "face": "(0001)", "cells_in_the_ending": 1, "outer_planes_before_relaxing": "Se, Mo at 1.7 Å", "on_the_relaxed_bare_face": "each element's outermost atom lies at a depth of 0.0 Å for Se and 1.7 Å for Mo", "hse06_gap_eV": 1.4, "r2scan_rvv10_gap_without_spin_orbit_coupling_eV": 1.0, "spin_orbit_coupling_included": true, "bare_ionisation_energy_eV": 5.4, "bare_electron_affinity_eV": 4.0}, "film": {"formula": "Na", "space_group": "Im-3m", "lattice_lengths_A": [4.183, 4.183, 4.183], "face": "(111)", "cells_in_the_ending": 1, "outer_planes_before_relaxing": "Na, Na at 1.2 Å, Na at 2.4 Å", "note": "The lattice lengths are the unstrained crystal's, and the bare levels the strained film's.", "bare_work_function_eV": 2.63}, "fit": "1 cell of Na(111) on 3 of MoSe₂(0001), with [1-10] along [1-100], in 28.5 Å² and 46 atoms; the film is strained by −3.1% and −3.1% in the plane and +2.3% along its normal", "values": {"electron_barrier_eV": 0.38, "hole_barrier_eV": 1.02, "work_of_separation_J_per_m2": 0.56, "shortest_distance_across_A": 2.93, "interface_dipole_eV": -1.74}, "standard_errors": {}, "definitions": {"electron_barrier_eV": "The substrate's conduction edge less the Fermi level.", "hole_barrier_eV": "The Fermi level less the substrate's valence edge.", "work_of_separation_J_per_m2": "The energy to part the interface into two relaxed slabs, with the film still strained.", "shortest_distance_across_A": "The shortest distance between an atom of the substrate and one of the film.", "interface_dipole_eV": "How far joining raises the film's levels against the substrate's, from where a common vacuum level puts them."}, "search": ["the learned potential PET-MAD, with D3's dispersion, relaxed 32 placings, and has a work of separation of 0.87 J/m² for this one", "MoSe₂ ends, before relaxing and in one cell of its face, in Se, Mo at 1.7 Å"], "other_endings": [], "bonding": "shortest distance across 2.93 Å (Na–Se, the film's atom first); contacts within 1.17 times their covalent radii and 0.7 Å of both atoms' shortest: Na–Se 21.1 per nm² at 2.93–3.18 Å", "structure": {"cell_A": [[0.0, 5.733, 0.0], [-4.965, -2.867, 0.0], [0.0, 0.0, 50.4]], "symbols": "Se Mo Se Se Mo Se Se Mo Se Se Mo Se Se Mo Se Se Mo Se Se Mo Se Se Mo Se Se Mo Se Se Mo Se Se Mo Se Se Mo Se Na Na Na Na Na Na Na Na Na Na", "substrate_atoms": 36, "positions_from_the_learned_potential_A": [[-1.65, 0.96, 7.32], [-3.31, 1.91, 8.97], [-1.65, 0.95, 10.62], [-3.31, 1.91, 13.91], [-1.66, 0.96, 15.57], [-3.31, 1.91, 17.23], [-1.66, 0.96, 20.47], [-3.31, 1.91, 22.13], [-1.66, 0.96, 23.79], [-3.3, 1.89, 27.09], [-1.64, 0.94, 28.75], [-3.3, 1.87, 30.4], [-3.31, 3.82, 7.32], [-4.96, -0.96, 8.97], [-3.31, 3.82, 10.62], [0.0, 1.91, 13.91], [-3.31, -1.91, 15.57], [0.0, 1.91, 17.23], [-3.31, -1.91, 20.47], [0.0, 1.91, 22.13], [-3.31, -1.91, 23.79], [-4.95, -0.97, 27.09], [-3.3, 3.8, 28.76], [-0.0, 1.9, 30.4], [-4.96, 0.96, 7.32], [-1.65, 4.78, 8.97], [-4.96, 0.95, 10.62], [-1.66, 4.78, 13.91], [0.0, 3.82, 15.57], [-1.66, 4.78, 17.23], [0.0, 3.82, 20.47], [-1.66, 4.78, 22.13], [0.0, 3.82, 23.79], [-1.64, 4.75, 27.1], [-4.95, 0.94, 28.76], [-1.62, 4.77, 30.4], [-3.22, 3.81, 43.08], [-4.89, 0.95, 41.76], [-1.58, 0.94, 40.77], [-3.24, 3.81, 39.49], [-4.89, 0.94, 38.2], [-1.59, 0.95, 36.9], [-3.25, 3.82, 35.93], [-4.92, 0.95, 34.55], [-1.63, 0.96, 32.93], [-3.29, 3.83, 32.52]], "relaxed_positions_A": [[-1.65, 0.96, 7.32], [-3.31, 1.91, 8.97], [-1.65, 0.95, 10.62], [-3.31, 1.91, 13.91], [-1.66, 0.96, 15.57], [-3.31, 1.91, 17.23], [-1.66, 0.96, 20.47], [-3.31, 1.91, 22.13], [-1.66, 0.96, 23.79], [-3.3, 1.91, 27.02], [-1.64, 0.94, 28.68], [-3.3, 1.88, 30.36], [-3.31, 3.82, 7.32], [-4.96, -0.96, 8.97], [-3.31, 3.82, 10.62], [0.0, 1.91, 13.91], [-3.31, -1.91, 15.57], [0.0, 1.91, 17.23], [-3.31, -1.91, 20.47], [0.0, 1.91, 22.13], [-3.31, -1.91, 23.79], [-4.95, -0.97, 27.02], [-3.3, 3.81, 28.69], [-0.0, 1.91, 30.36], [-4.96, 0.96, 7.32], [-1.65, 4.78, 8.97], [-4.96, 0.95, 10.62], [-1.66, 4.78, 13.91], [0.0, 3.82, 15.57], [-1.66, 4.78, 17.23], [0.0, 3.82, 20.47], [-1.66, 4.78, 22.13], [0.0, 3.82, 23.79], [-1.65, 4.76, 27.02], [-4.95, 0.94, 28.68], [-1.63, 4.77, 30.36], [-3.24, 3.81, 43.17], [-4.9, 0.95, 41.85], [-1.6, 0.94, 40.86], [-3.26, 3.81, 39.57], [-4.91, 0.94, 38.29], [-1.6, 0.95, 36.89], [-3.26, 3.81, 35.95], [-4.93, 0.94, 34.56], [-1.63, 0.95, 32.9], [-3.29, 3.81, 32.57]], "largest_force_eV_per_A": 0.014}, "run_times": ["structure search with the learned potential PET-MAD and D3 (46 atoms): 79 s on 16 vCPUs (Intel Xeon).", "r²SCAN+rVV10 potentials and edges of a bulk crystal in our DFT code (6 atoms): 5 s on 16 vCPUs (AMD EPYC).", "HSE06 band edges of a bulk crystal in our DFT code (6 atoms): 9 s on 16 vCPUs (AMD EPYC).", "r²SCAN+rVV10 relaxation of a slab in our DFT code, 3 runs (10 to 46 atoms): 11 to 132 s each on 16 vCPUs (AMD EPYC).", "r²SCAN+rVV10 single point of a slab in our DFT code, 3 runs (10 to 46 atoms): 14 to 153 s each on 16 vCPUs (AMD EPYC, Intel Xeon)."]}